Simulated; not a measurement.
{"subject": "Diffusion of O as an interstitial along the coincidence interface of C54 TiSi2(001) with bcc Ta(110)", "series": ["Interstitials diffusing along the coincidence interface of C54 TiSi2(001) with bcc Ta(110), in which the moving element changes", "Diffusion of O as an interstitial along interfaces of TiSi2 (C54), in which the liner or cap changes"], "method": "Plane-wave PAW r²SCAN, at a cutoff of 540 eV, with no spin–orbit coupling, zero-point energy, tunnelling or entropy. The periodic cell has 168 sites and one defect, 8.2 Å from its images. Its size is fixed, as are the atoms at its second interface, 13.0 Å away through the TiSi2 and 9.3 Å on the other side. The perfect crystal's cell has 96 sites, and meshes that are about as dense. A learned potential proposed the defect's forms and the hops between them, some of several atoms at once, from 4.5 Å into the TiSi2, where heights are negative, to 1.0 Å beyond the interface. The guest wasn't tried on the sites of the Ta or inside that, where it may lie lower. An optimiser of ours then relaxed on r²SCAN's forces the forms that might be lowest, and the forms and saddles of the lowest routes, aiming at 0.03 eV/Å, on 3 k-points and with a Gaussian smearing of 0.25 eV. Those runs had no spin. Hops in which atoms pass from site to site in a ring round the cell, or that take an antisite about half its width from the rest of the defect, were left out. Each relaxed hop was traced from end to end, in steps that move no atom by more than about 1 Å, so a short one may have no points but its ends and its top. No frequencies were calculated. Each energy is a single point on 22 k-points, with a search for lower electronic states, extrapolated from a smearing of 0.15 eV. There the program solves a few k-points and interpolates to the rest, and the search's trials take a coarser mesh. The other methods are such single points on r²SCAN's deciding structures, on 22 k-points, scaled to their own volume of TiSi2: PBEsol (510 eV, lengths × 0.996) and RPBE (510 eV, lengths × 1.0114). Lengths, charges and moments are r²SCAN's. A route is a chain of hops that carries O on without end, at least partly along the named direction, and its migration barrier is its highest point over that defect's lowest form. Each migration barrier counts from the lowest state in its own cell, so where the interface binds the mover it can have a higher one than the crystal and still carry more.", "known_errors": "In random cases without a gap, a second search, twice as hard and on another potential, changed the easiest direction's value by 0.03 eV on average (2% of the mean value), and by over 0.1 eV in 4 of 32, and the other direction's by 0.02 eV on average (1% of the mean value), and by over 0.1 eV in 3 of 32. In tests, mostly of metals' grain boundaries, a new search in a cell of about twice the area changed the easiest direction's value by 0.15 eV on average (8% of the mean value), and by over 0.1 eV in 7 of 12, and the other direction's by 0.13 eV on average (6% of the mean value), and by over 0.1 eV in 3 of 11. One ordered boundary or interface at 0 K isn't a real one, which is more disordered and has many routes.", "lab_check": "This sort missed its lab check, of activation energies along wires' interfaces. Differences between liners or caps were off by 0.39 eV, or 128% of their measured size. Real liners and caps are often amorphous, and ours are crystals.", "clean_interface": {"method": "r²SCAN", "surface_cells_of_wire_and_partner": [6, 15], "angle_between_their_shortest_lattice_vectors_deg": 10.7, "wire_strain_percent": 0, "partner_principal_strains_percent": [1.6, 0.2], "wire_thickness_A": 13.0, "partner_thickness_A": 9.3, "wire_atoms_in_a_full_layer": 18, "wire_atoms_added_at_the_interface": 0, "wires_outer_layers": [{"atoms": 18, "spacing_from_the_partners_first_layer_A": 2.25}], "pairs_across_the_interface": {"Si-Ta": {"shortest_A": 2.52, "within_3.37_A": {"pairs_per_nm2": 28.8, "mean_A": 2.77}}, "Ti-Ta": {"shortest_A": 2.63, "within_3.96_A": {"pairs_per_nm2": 22.9, "mean_A": 3.26}}}, "work_of_separation_J_m2": 3.99, "work_of_adhesion_against_a_perfect_face_J_m2": 3.99, "work_of_parting_one_layer_within_the_wire_J_m2": 2.99, "found_by": "learned potentials' searches over translations and the number of the wire's formula units, with the lowest forms relaxed in r²SCAN. The orientation and termination were chosen, and the interface was kept sharp."}, "doubts": ["Some of these results are doubtful; see the notes after them."], "in_the_perfect_crystal": [{"defect": "O as an interstitial", "searched": {"PET-MAD": {"starts": 45, "forms": 6, "paths": 210}, "r²SCAN": {"forms": 4, "paths": 4, "further_tops_looked_at": 14}}, "forms": [{"form": "A", "O": {"neighbours_A": {"Si": [1.75, 1.76], "Ti": [1.94]}, "next_atom_beyond_those_A": 2.35, "Voronoi_volume_A3": 9.5, "Bader_charge_e": -1.71}, "over_the_lowest_form_eV": {"r²SCAN": 0.0}}, {"form": "B", "O": {"neighbours_A": {"Si": [1.68, 1.68]}, "next_atom_beyond_those_A": 2.24, "Voronoi_volume_A3": 9.8, "Bader_charge_e": -1.77}, "over_the_lowest_form_eV": {"r²SCAN": 0.04}}, {"form": "C", "O": {"neighbours_A": {"Si": [1.77, 1.79], "Ti": [1.97, 2.0]}, "next_atom_beyond_those_A": 2.73, "Voronoi_volume_A3": 9.6, "Bader_charge_e": -1.69}, "over_the_lowest_form_eV": {"r²SCAN": 0.13}}, {"form": "D", "O": {"neighbours_A": {"Si": [1.65], "Ti": [1.86]}, "next_atom_beyond_those_A": 2.32, "Voronoi_volume_A3": 9.9, "Bader_charge_e": -1.52}, "over_the_lowest_form_eV": {"r²SCAN": 0.37}}], "main_hops": [{"hop": 1, "between_forms": ["C", "C"], "atoms_that_move_A": [["O", 1.17]], "O_at_the_top": {"neighbours_A": {"Si": [1.77, 1.79], "Ti": [1.97, 2.0]}, "next_atom_beyond_those_A": 2.73, "Voronoi_volume_A3": 9.6, "Bader_charge_e": -1.69}, "top": "Its higher end, as no barrier was found between the two.", "top_over_its_two_ends_eV": {"r²SCAN": [0.0, 0.0]}, "top_over_the_lowest_form_eV": {"r²SCAN": 0.13}}, {"hop": 2, "between_forms": ["C", "D"], "atoms_that_move_A": [["O", 0.96]], "O_at_the_top": {"neighbours_A": {"Si": [1.66], "Ti": [1.87, 2.08]}, "next_atom_beyond_those_A": 2.36, "Voronoi_volume_A3": 10.0, "Bader_charge_e": -1.52}, "top_over_its_two_ends_eV": {"r²SCAN": [0.33, 0.09]}, "top_over_the_lowest_form_eV": {"r²SCAN": 0.46}}], "lowest_route_in_any_direction": {"hops_in_a_repeat": 6, "repeat_A": 4.78, "highest_hop": 2, "migration_barrier_eV": {"r²SCAN": 0.46, "PBEsol": 0.36, "RPBE": 0.35}}}], "structures": {"of": "O as an interstitial, at the interface, relaxed in r²SCAN", "cell_A": [[7.1153, 4.1324, 0.0], [-7.2, 12.3972, 0.0], [-0.6965, -0.1469, 22.2986]], "interface_at_z_A": 11.15, "symbols": "Ti Si Si Ti Si Si Ti Si Si Ti Si Si Ti Si Si Ti Si Si Ta Ta Ta Ta Ta Ta Ta Ta Ta Ta Ta Ta Ta Ta Ta Ti Si Si Ti Si Si Ti Si Si Ti Si Si Ti Si Si Ti Si Si Ti Si Si Ti Si Si Ti Si Si Ti Si Si Ti Si Si Ti Si Si Ti Si Si Ti Si Si Ti Si Si Ti Si Si Ti Si Si Ti Si Si Ti Si Si Ti Si Si Ti Si Si Ti Si Si Ti Si Si Ti Si Si Ti Si Si Ti Si Si Ti Si Si Ti Si Si Ti Si Si Ti Si Si Ta Ta Ta Ta Ta Ta Ta Ta Ta Ta Ta Ta Ta Ta Ta Ta Ta Ta Ta Ta Ta Ta Ta Ta Ta Ta Ta Ta Ta Ta Ta Ta Ta Ta Ta Ta Ta Ta Ta Ta Ta Ta Ta Ta Ta O", "lowest_form_A": [[-0.28, 0.28, 21.6], [-0.08, 14.17, 21.45], [-5.1, 11.43, 21.92], [-2.76, 4.61, 21.6], [4.36, 6.06, 21.52], [-0.28, 2.97, 21.53], [-5.12, 8.64, 21.68], [1.97, 9.99, 21.92], [-3.04, 7.26, 21.47], [2.04, 4.51, 21.45], [2.06, 1.67, 21.46], [4.44, 3.23, 21.32], [-0.44, 8.49, 21.57], [-0.37, 5.79, 21.33], [2.01, 7.35, 21.45], [-2.7, 12.93, 21.56], [-2.85, 10.27, 21.32], [-0.29, 11.15, 21.32], [0.56, 1.54, 19.22], [-5.24, 11.35, 19.42], [-3.63, 8.83, 19.3], [-2.12, 6.43, 19.22], [-0.77, 4.05, 19.29], [4.84, 4.96, 19.28], [-1.02, 14.98, 19.21], [0.49, 12.58, 19.29], [2.1, 10.06, 19.42], [3.51, 7.47, 19.22], [-3.79, 14.38, 19.24], [-2.35, 11.87, 19.16], [-0.79, 9.54, 19.17], [0.66, 7.02, 19.24], [2.04, 4.51, 18.84], [-0.88, 15.02, 1.31], [1.46, 13.6, 1.46], [-5.64, 12.27, 1.52], [3.88, 6.74, 1.39], [6.23, 5.36, 1.37], [-0.78, 3.96, 1.39], [1.42, 10.88, 1.51], [3.9, 9.45, 1.51], [-3.21, 8.12, 1.48], [1.56, 2.58, 1.4], [-3.28, 13.61, 1.38], [3.97, 4.0, 1.3], [-0.87, 6.7, 1.33], [1.48, 5.32, 1.3], [1.52, 8.11, 1.38], [-3.17, 10.84, 1.53], [-0.94, 9.44, 1.37], [-0.81, 12.27, 1.35], [-5.63, 10.86, 3.59], [1.53, 12.26, 3.58], [-3.28, 9.45, 3.63], [-0.87, 2.59, 3.55], [6.3, 3.99, 3.49], [1.49, 1.23, 3.59], [-3.24, 6.72, 3.59], [3.91, 8.1, 3.58], [-0.91, 5.32, 3.53], [3.89, 2.62, 3.52], [-3.24, 12.28, 3.58], [-0.93, 13.62, 3.48], [1.5, 6.71, 3.5], [1.54, 4.01, 3.52], [3.82, 5.32, 3.49], [-0.88, 10.87, 3.53], [-0.84, 8.12, 3.52], [1.46, 9.43, 3.56], [0.28, 12.94, 5.64], [-4.47, 7.42, 5.66], [-4.4, 10.2, 5.71], [5.06, 4.67, 5.61], [-6.89, 11.59, 5.64], [0.35, 1.94, 5.71], [2.67, 8.78, 5.71], [-2.11, 3.26, 5.7], [-2.0, 6.04, 5.74], [-4.48, 12.94, 5.7], [-2.11, 11.53, 5.7], [-2.08, 14.27, 5.6], [0.31, 4.66, 5.7], [2.65, 3.27, 5.67], [2.71, 6.06, 5.64], [-2.04, 8.78, 5.74], [0.28, 7.39, 5.65], [0.34, 10.2, 5.66], [-4.3, 8.78, 7.79], [2.72, 10.27, 7.79], [-2.11, 7.3, 7.92], [0.33, 0.52, 7.86], [0.28, 14.35, 7.67], [-4.47, 11.55, 7.85], [-2.2, 4.62, 7.94], [5.02, 6.0, 7.79], [0.18, 3.26, 7.88], [-2.09, 12.95, 7.85], [-1.94, 10.22, 7.89], [0.3, 11.58, 7.78], [2.51, 4.68, 7.81], [2.71, 1.93, 7.86], [5.14, 3.22, 7.63], [0.36, 8.87, 7.78], [0.2, 6.13, 7.77], [2.55, 7.34, 7.84], [1.53, 11.05, 9.93], [-1.6, 6.1, 10.1], [-3.52, 8.57, 10.35], [-0.91, 14.97, 9.84], [-5.68, 9.58, 9.6], [-5.66, 12.04, 10.11], [3.8, 6.49, 9.96], [6.05, 5.16, 10.08], [-1.05, 3.7, 10.07], [-3.15, 11.09, 9.94], [-0.68, 9.46, 10.2], [-0.68, 12.37, 10.05], [1.35, 2.33, 9.96], [-3.29, 13.76, 10.13], [3.97, 3.82, 9.54], [0.85, 7.12, 9.97], [1.95, 4.72, 10.48], [2.86, 8.87, 9.8], [-1.62, 13.44, 12.28], [-0.2, 11.03, 12.26], [1.51, 8.88, 12.15], [2.74, 6.11, 12.49], [4.24, 3.61, 12.06], [-4.39, 12.8, 12.26], [-2.93, 10.21, 12.42], [-1.4, 7.77, 12.18], [-0.13, 5.15, 12.16], [1.49, 2.96, 12.54], [-5.82, 9.84, 12.1], [-4.33, 7.32, 12.41], [-2.86, 4.82, 12.17], [-1.45, 2.38, 12.29], [-7.22, 12.33, 12.28], [-0.87, 14.95, 14.59], [0.58, 12.49, 14.6], [2.03, 10.02, 14.66], [3.54, 7.6, 14.64], [4.91, 5.04, 14.58], [-3.68, 14.37, 14.57], [-2.28, 11.92, 14.62], [-0.8, 9.47, 14.62], [0.64, 7.03, 14.54], [2.09, 4.49, 14.65], [-5.14, 11.31, 14.61], [-3.68, 8.88, 14.66], [-2.17, 6.41, 14.58], [-0.77, 3.92, 14.61], [0.63, 1.38, 14.66], [-7.3, 12.32, 16.9], [-5.85, 9.86, 16.96], [-4.39, 7.39, 16.97], [-2.9, 4.93, 16.91], [-1.5, 2.42, 16.93], [4.2, 3.51, 16.88], [-1.61, 13.45, 16.88], [-0.11, 11.0, 16.92], [1.34, 8.56, 16.93], [2.8, 6.08, 16.86], [-4.46, 12.83, 16.93], [-3.01, 10.39, 16.91], [-1.49, 7.94, 16.89], [-0.08, 5.5, 16.89], [1.32, 2.92, 16.87], [0.73, 7.01, 12.33]], "top_of_the_easiest_route_A": [[-0.28, 0.28, 21.6], [-0.08, 14.17, 21.45], [-5.1, 11.43, 21.92], [-2.76, 4.61, 21.6], [4.36, 6.06, 21.52], [-0.28, 2.97, 21.53], [-5.12, 8.64, 21.68], [1.97, 9.99, 21.92], [-3.04, 7.26, 21.47], [2.04, 4.51, 21.45], [2.06, 1.67, 21.46], [4.44, 3.23, 21.32], [-0.44, 8.49, 21.57], [-0.37, 5.79, 21.33], [2.01, 7.35, 21.45], [-2.7, 12.93, 21.56], [-2.85, 10.27, 21.32], [-0.29, 11.15, 21.32], [0.56, 1.54, 19.22], [-5.24, 11.35, 19.42], [-3.63, 8.83, 19.3], [-2.12, 6.43, 19.22], [-0.77, 4.05, 19.29], [4.84, 4.96, 19.28], [-1.02, 14.98, 19.21], [0.49, 12.58, 19.29], [2.1, 10.06, 19.42], [3.51, 7.47, 19.22], [-3.79, 14.38, 19.24], [-2.35, 11.87, 19.16], [-0.79, 9.54, 19.17], [0.66, 7.02, 19.24], [2.04, 4.51, 18.84], [-0.88, 15.0, 1.3], [1.46, 13.58, 1.47], [-5.64, 12.25, 1.51], [3.89, 6.74, 1.38], [6.24, 5.35, 1.36], [-0.78, 3.96, 1.37], [1.42, 10.87, 1.52], [3.9, 9.45, 1.51], [-3.21, 8.11, 1.48], [1.57, 2.56, 1.38], [-3.27, 13.59, 1.37], [3.98, 3.98, 1.29], [-0.86, 6.7, 1.32], [1.48, 5.32, 1.28], [1.53, 8.11, 1.37], [-3.16, 10.83, 1.53], [-0.93, 9.44, 1.37], [-0.8, 12.26, 1.35], [-5.6, 10.84, 3.59], [1.56, 12.25, 3.59], [-3.25, 9.44, 3.63], [-0.84, 2.58, 3.52], [6.33, 3.98, 3.48], [1.54, 1.21, 3.56], [-3.22, 6.71, 3.6], [3.93, 8.09, 3.57], [-0.9, 5.32, 3.5], [3.93, 2.6, 3.49], [-3.2, 12.26, 3.57], [-0.9, 13.6, 3.48], [1.52, 6.69, 3.47], [1.59, 3.98, 3.46], [3.86, 5.3, 3.46], [-0.86, 10.86, 3.53], [-0.83, 8.11, 3.52], [1.48, 9.42, 3.56], [0.31, 12.92, 5.65], [-4.44, 7.4, 5.69], [-4.38, 10.18, 5.73], [5.08, 4.64, 5.6], [-6.87, 11.56, 5.62], [0.37, 1.86, 5.65], [2.7, 8.77, 5.7], [-2.08, 3.24, 5.69], [-1.98, 6.01, 5.74], [-4.45, 12.9, 5.67], [-2.09, 11.51, 5.71], [-2.05, 14.25, 5.61], [0.34, 4.6, 5.58], [2.68, 3.23, 5.62], [2.74, 6.02, 5.59], [-2.02, 8.76, 5.76], [0.32, 7.4, 5.61], [0.37, 10.19, 5.67], [-4.26, 8.76, 7.82], [2.73, 10.22, 7.78], [-1.86, 7.32, 7.92], [0.35, 0.49, 7.84], [0.27, 14.36, 7.66], [-4.45, 11.54, 7.86], [-2.13, 4.6, 7.92], [5.08, 6.0, 7.77], [0.32, 3.17, 7.71], [-2.05, 12.94, 7.85], [-1.9, 10.21, 7.91], [0.33, 11.56, 7.81], [2.58, 4.66, 7.74], [2.77, 1.9, 7.8], [5.11, 3.22, 7.65], [0.38, 8.84, 7.81], [0.26, 5.95, 7.6], [2.55, 7.28, 7.78], [1.63, 11.01, 9.96], [-2.52, 6.65, 10.23], [-3.62, 8.78, 10.49], [-0.9, 14.99, 9.85], [-5.72, 9.57, 9.58], [-5.64, 12.04, 10.12], [3.77, 6.46, 9.89], [6.05, 5.24, 10.09], [-0.69, 3.74, 9.84], [-3.1, 11.15, 9.96], [-0.68, 9.48, 10.21], [-0.64, 12.35, 10.08], [1.44, 2.31, 9.91], [-3.24, 13.81, 10.13], [3.94, 3.86, 9.57], [0.31, 6.96, 9.82], [1.76, 4.77, 10.45], [2.56, 8.65, 9.81], [-1.64, 13.46, 12.28], [-0.19, 11.02, 12.28], [1.21, 8.58, 12.18], [2.71, 6.15, 12.41], [4.17, 3.6, 12.08], [-4.44, 12.9, 12.26], [-3.0, 10.37, 12.5], [-1.52, 7.94, 12.28], [-0.15, 5.52, 12.36], [1.4, 3.07, 12.5], [-5.86, 9.88, 12.1], [-4.43, 7.39, 12.47], [-3.14, 4.94, 12.23], [-1.49, 2.45, 12.34], [-7.26, 12.38, 12.27], [-0.91, 14.98, 14.58], [0.54, 12.52, 14.61], [1.97, 10.03, 14.65], [3.47, 7.61, 14.62], [4.87, 5.06, 14.58], [-3.74, 14.43, 14.56], [-2.32, 11.98, 14.65], [-0.86, 9.5, 14.64], [0.59, 7.07, 14.62], [2.04, 4.55, 14.62], [-5.18, 11.37, 14.6], [-3.74, 8.92, 14.7], [-2.26, 6.44, 14.63], [-0.82, 3.98, 14.67], [0.59, 1.44, 14.64], [-7.31, 12.34, 16.89], [-5.87, 9.89, 16.96], [-4.42, 7.41, 16.98], [-2.94, 4.94, 16.92], [-1.52, 2.43, 16.94], [4.18, 3.53, 16.87], [-1.62, 13.47, 16.88], [-0.13, 11.02, 16.92], [1.32, 8.57, 16.94], [2.78, 6.09, 16.86], [-4.48, 12.86, 16.92], [-3.03, 10.42, 16.93], [-1.54, 7.96, 16.91], [-0.12, 5.51, 16.9], [1.3, 2.93, 16.87], [-1.41, 4.28, 11.31]]}, "notes_on_the_results": {"doubts": ["For O as an interstitial, at the interface: it probably lies lower just beyond the searched zone, so it may not stay at the interface."]}, "run_times": ["search for forms and paths on the learned potential PET-MAD (169 atoms): 7,099 s on 16 vCPUs (AMD EPYC).", "r²SCAN relaxations of forms, paths and saddles in the DFT code, 30 runs (97 to 169 atoms): 82 to 3,675 s each on 8 vCPUs (AMD EPYC, AMD EPYC 9755, Intel Xeon).", "search for forms and paths on the learned potential PET-MAD, 14 runs (97 to 169 atoms): 3 to 2,606 s each on 8 vCPUs (AMD EPYC, Intel Xeon).", "r²SCAN relaxations of forms, paths and saddles in the DFT code, in which at least one calculation stopped for want of memory, 5 runs: 790 to 6,334 s each on 8 vCPUs (AMD EPYC, AMD EPYC 9755, Intel Xeon).", "r²SCAN relaxations of forms, paths and saddles in the DFT code, 5 runs (169 atoms): 862 to 4,677 s each on 16 vCPUs (AMD EPYC, AMD EPYC 9755, Intel Xeon 6975P-C).", "r²SCAN single point, with a search for lower electronic states, in the DFT code, 8 runs (169 atoms): 60 to 73 s each on one H100.", "PBEsol stresses of the perfect crystal, for its lattice, in the DFT code (6 atoms): 76 s on 16 vCPUs (AMD EPYC).", "PBEsol single point, with a search for lower electronic states, in the DFT code, 2 runs (169 atoms): 29 to 37 s each on one H100.", "RPBE stresses of the perfect crystal, for its lattice, in the DFT code (6 atoms): 59 s on 16 vCPUs (AMD EPYC).", "RPBE single point, with a search for lower electronic states, in the DFT code, 2 runs (169 atoms): 30 to 33 s each on one H100.", "r²SCAN single point, with a search for lower electronic states, in the DFT code (168 atoms): 1,417 s on 16 vCPUs (Intel Xeon).", "PBEsol single point, with a search for lower electronic states, in the DFT code (168 atoms): 565 s on 16 vCPUs (Intel Xeon).", "RPBE single point, with a search for lower electronic states, in the DFT code (168 atoms): 586 s on 16 vCPUs (AMD EPYC).", "r²SCAN single point, with a search for lower electronic states, in the DFT code, 6 runs (96 to 97 atoms): 413 to 865 s each on 8 vCPUs (AMD EPYC, Intel Xeon).", "PBEsol single point, with a search for lower electronic states, in the DFT code, 4 runs (96 to 97 atoms): 175 to 594 s each on 8 vCPUs (AMD EPYC, Intel Xeon).", "RPBE single point, with a search for lower electronic states, in the DFT code, 4 runs (96 to 97 atoms): 171 to 741 s each on 8 vCPUs (AMD EPYC, Intel Xeon)."]}